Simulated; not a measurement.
{"property": "how strain changes a point defect's energies", "host": "bixbyite Y2O3", "formula": "Y2O3", "defect": "Al on a site of Y paired with a vacancy of Y", "symbol": "Al_Y–v_Y", "method": "Plane-wave PAW DFT, in a supercell of 160 sites with one k-point away from Γ, Gaussian smearing of 0.01 eV and no symmetry, at 0 K and without vibrations, dispersion or spin–orbit coupling. Each charge starts from its own lowest site, structure and spin, which a search of many sites, rebonded shapes and random moves had found in r²SCAN and HSE06, without strain and with an older build. HSE06 relaxed the atoms to 0.005 eV/Å without strain, and to 0.01 at each strain of the series. DD-r²SCAN and r²SCAN each moved the atoms again, without strain. Each method has its own lattice and elastic constants, and its cutoff's middle is 510 eV in HSE06, 570 eV in DD-r²SCAN and 570 eV in r²SCAN. DD-r²SCAN is a dielectric-dependent global hybrid on r²SCAN, whose 26.7% of exact exchange is the inverse of r²SCAN's optical permittivity. Each relaxed cell was searched for lower electronic states. A strained one starts from the unstrained structure and magnetic order, so another form may come lower under strain. Dipoles come from the stress less the perfect supercell's, averaged over the defect's own symmetry. Charged formation energies have Kumagai and Oba's correction, with r²SCAN's static permittivity and its slope in the strain. Their dipoles take the band edge's own slope, in place of the program's estimated offset.", "known_error": "Against measurements, and as a share of their mean size, HSE06 missed the volumes of 12 dopants in Si, Ge, GaAs and diamond by 20% on average, the pressure shifts of 16 levels in Si, Ge, GaAs and InP by 19%, and the traceless dipoles of 6 defects in Si and diamond by 26%, with every clear sign right. Most of those levels' shifts are largely the band's own. No other host was checked, and so no oxide or nitride.", "definitions": "Strain and stress are positive in tension. The conventional cell's a lies along x and its b in the plane of x and y, and tensors are listed as xx, yy, zz, yz, xz and xy. The elastic dipole is minus the formation energy's slope in the strain, with the atoms' chemical potentials fixed. The relaxation volume is that energy's slope in the pressure, where 1 Å³ is 6.24 meV/GPa. It's the crystal's change of volume at a fixed number of sites. An atom's listed neighbours are only its nearest, and may leave out bonds that are over about a tenth longer. So these volumes and the series leave out the new site that a vacancy's atom may take elsewhere, which its formation volume and enthalpy would include. A charged defect's values depend on where its electrons go, and have the Fermi level tied to the valence band's top unless they name the conduction band. Where a strain splits either edge, dipoles and slopes take its mean, while the series takes the highest valence state and the lowest conduction one. Under biaxial strain the crystal is a film on the named plane with a free face, and under uniaxial stress a bar along the named direction with free sides, both by linear elasticity. Slopes are for the printed orientation under each equivalent plane or direction. The series takes at each sign the one that lowers the energy most, as if the defect could turn. The values hold only for the printed form and its copies under the host's symmetry. Any form on an unlike site or along an unlike bond wasn't strained, though it can lie close in energy and have slopes of the other sign.", "notes": ["By the search it can also take the charge -1 and 0, at which it wasn't strained.", "In HSE06 the correction for the charge's images gives +3 Å³ of the relaxation volume of the charge -3, which is less sure for that."], "host_crystal": {"space_group": "Ia-3", "a_b_c_Å": {"HSE06": [10.587, 10.587, 10.587], "DD-r²SCAN": [10.566, 10.566, 10.566], "r²SCAN": [10.609, 10.609, 10.609]}, "volume_per_atom_Å3": {"HSE06": 14.83, "DD-r²SCAN": 14.75, "r²SCAN": 14.93}, "bulk_modulus_GPa": {"HSE06": 149, "DD-r²SCAN": 156, "r²SCAN": 149}, "elastic_constants_in_HSE06_GPa": {"C11": 226, "C12": 110, "C44": 76}, "band_gap_eV": {"HSE06": 5.69, "DD-r²SCAN": 6.87, "r²SCAN": 4.67}, "gap_under_pressure_meV_per_GPa": {"HSE06": 28.9, "DD-r²SCAN": 29.2, "r²SCAN": 27.2}, "dipole_to_add_per_unit_charge_for_the_conduction_band_in_HSE06_eV": [4.3, 4.3, 4.3, 0.0, 0.0, 0.0]}, "states": [{"charge": -3, "net_spin_μB": 0, "structure_in_HSE06": {"point_group_within_0.1_Å": "1", "in_words": "One Al has 4 O at 1.76 to 1.88 Å, and lies 0.52 Å from a site of Y, which in the perfect crystal has 6 neighbours at a mean 2.28 Å. A site of Y, which in the perfect crystal has 6 neighbours at a mean 2.28 Å, is empty, with 6 O at 2.52 to 2.89 Å from its middle. The host's other largest moves are O by 0.73 Å, O by 0.69 Å, O by 0.49 Å and O by 0.39 Å.", "nearest_atoms_Å": ["Al 1.34 1.15 -0.02", "O 0.68 0.32 -1.43", "O 2.69 0.33 0.87", "O 0.23 0.72 1.38", "O 2.36 2.53 -0.78", "O 0.16 -2.78 1.22", "O -2.85 0.53 -1.22", "O -3.06 -2.43 1.53", "O -2.62 -2.71 -1.70", "O -0.05 3.52 1.55"]}, "Bader_charges_and_volumes_in_HSE06": "Al +2.55 e and 4.0 Å³; the perfect host's O -1.49 e and 16.2 Å³; the perfect host's Y +2.23 e and 12.8 Å³", "elastic_dipole_eV": {"HSE06": [6.1, 7.9, 0.8, 8.3, 0.3, -6.8], "DD-r²SCAN": [5.7, 7.6, 0.1, 8.9, 0.3, -7.1], "r²SCAN": [5.2, 7.1, 0.0, 8.3, 0.3, -6.6]}, "relaxation_volume_Å3": {"HSE06": 5.3, "DD-r²SCAN": 4.6, "r²SCAN": 4.4}, "relaxation_volume_with_the_Fermi_level_at_the_conduction_band_Å3": {"HSE06": -8.6, "DD-r²SCAN": -9.5, "r²SCAN": -8.7}, "slopes_of_the_formation_energy": {"meV_per_%_of_biaxial_strain": {"(0 0 1)": {"HSE06": -132, "DD-r²SCAN": -132, "r²SCAN": -122}, "(0 1 0)": {"HSE06": 7, "DD-r²SCAN": 18, "r²SCAN": 20}, "(1 0 0)": {"HSE06": -27, "DD-r²SCAN": -20, "r²SCAN": -19}}, "meV_per_%_of_strain_under_uniaxial_stress": {"[1 1 0]": {"HSE06": 28, "DD-r²SCAN": 31, "r²SCAN": 30}, "[1 -1 0]": {"HSE06": -134, "DD-r²SCAN": -138, "r²SCAN": -129}, "[1 0 -1]": {"HSE06": 7, "DD-r²SCAN": 11, "r²SCAN": 12}, "[1 0 1]": {"HSE06": -1, "DD-r²SCAN": 4, "r²SCAN": 4}, "[0 1 -1]": {"HSE06": 88, "DD-r²SCAN": 98, "r²SCAN": 92}, "[0 1 1]": {"HSE06": -110, "DD-r²SCAN": -114, "r²SCAN": -107}}}}], "agreement_of_the_methods": "Each of the defect's volumes and slopes has 3 methods. Of the 10 that aren't close to zero, they agree on every sign, and their range is a median 10% of the largest size.", "series_in_HSE06": {"hydrostatic_pressure": {"volume_change_%": [-1.5, 0.0, 1.5], "pressure_GPa": [2.31, 0.0, -2.16], "band_gap_eV": [5.75, 5.685, 5.621], "charge_-3": {"change_in_formation_energy_meV": [61, 0, -81], "mean_distance_from_Al_to_its_4_nearest_O_Å": [1.819, 1.824, 1.829], "mean_distance_from_an_empty_site_of_Y_to_its_neighbours_Å": [2.647, 2.676, 2.705]}}, "biaxial_strain_on_(0 0 1)_unless_another_is_named": {"strain_%": [-2.0, -1.0, 0.0, 1.0, 2.0], "stress_GPa": [-4.82, -2.34, 0.0, 2.22, 4.31], "volume_change_per_unit_strain": 1.02, "band_gap_eV": [5.732, 5.714, 5.685, 5.617, 5.537], "rise_of_the_valence_top_beyond_its_mean_slope_meV": [33, 13, 0, 23, 56], "charge_-3": {"plane": ["(0 1 0)", "(0 1 0)", null, "(0 0 1)", "(0 0 1)"], "change_in_formation_energy_meV": [-210, -72, 0, -215, -490], "mean_distance_from_Al_to_its_4_nearest_O_Å": [1.814, 1.819, 1.824, 1.824, 1.824], "mean_distance_from_an_empty_site_of_Y_to_its_neighbours_Å": [2.639, 2.657, 2.676, 2.701, 2.725]}}, "uniaxial_stress_along_[1 1 0]_unless_another_is_named": {"strain_%": [-1.0, 0.0, 1.0], "stress_GPa": [-1.86, 0.0, 1.8], "volume_change_per_unit_strain": 0.41, "band_gap_eV": [5.696, 5.685, 5.658], "rise_of_the_valence_top_beyond_its_mean_slope_meV": [5, 0, 8], "charge_-3": {"direction": ["[0 1 -1]", null, "[1 -1 0]"], "change_in_formation_energy_meV": [-114, 0, -168], "mean_distance_from_Al_to_its_4_nearest_O_Å": [1.82, 1.824, 1.822], "mean_distance_from_an_empty_site_of_Y_to_its_neighbours_Å": [2.671, 2.676, 2.686]}}}, "run_times": ["HSE06 relaxation and search for lower states of the perfect supercell, in the DFT code (160 atoms): 39 s on one H200.", "HSE06 relaxation and search for lower states, in the DFT code (159 atoms): 42 s on one H100.", "HSE06 relaxations and searches for lower states under strain of the perfect supercell, in the DFT code, 3 runs (160 atoms): 66 to 116 s each on one H200.", "HSE06 relaxations and searches for lower states under strain of the perfect supercell, in the DFT code, 2 runs (160 atoms): 76 to 123 s each on one H100.", "HSE06 relaxations and searches for lower states under strain, in the DFT code (159 atoms): 260 s on one H100.", "DD-r²SCAN relaxation and search for lower states of the perfect supercell, in the DFT code (160 atoms): 51 s on one H200.", "DD-r²SCAN relaxation and search for lower states, in the DFT code (159 atoms): 56 s on one H100.", "r²SCAN relaxation and search for lower states of the perfect supercell, in the DFT code (160 atoms): 117 s on 16 vCPUs (AMD EPYC).", "r²SCAN relaxation and search for lower states, in the DFT code (159 atoms): 190 s on 16 vCPUs (Intel Xeon)."]}